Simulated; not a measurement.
{"material": "amorphous Al₅₆Mg₂₅Si₁₁Ti₈ oxide", "family": "silicate, aluminate and oxynitride glasses", "design": {"Al": 56, "Mg": 25, "Sr": 0, "La": 0, "Y": 0, "Sc": 0, "Ta": 0, "Ti": 8, "nitrogen": 0}, "nominal_atomic_percent": {"Al": 22.67, "Mg": 10.12, "Si": 4.45, "Ti": 3.24, "O": 59.51}, "method": "One small cell of this glass, which a learned potential quenched from the melt. r²SCAN in the DFT code relaxed the atoms without spin, in a cell whose volume the potential had set, and HSE06 was run on the result. A gap lies between a cell's highest filled and lowest empty levels at Γ, so tail and defect states count. The formation energy is from the elements' crystals and O₂ and N₂ molecules, with no correction. The quench is many orders of magnitude faster than any real melt's, and the glass has no hydrogen or pores, so a deposited film may be denser or lighter. This composition may crystallise or unmix when it is really melted.", "check_against_measurements": "None of these values has been checked against measurements.", "atoms_in_the_cell": {"Al": 18, "Mg": 8, "O": 47, "Si": 3, "Ti": 3}, "shows_crystalline_order": false, "formation_energy_ev_per_atom": -3.039, "r2scan_gap_ev": 3.034, "hse06_gap_ev": 4.394, "relaxation": {"converged": true, "steps": 7, "energy_change_ev": -0.09, "largest_force_left_ev_per_angstrom": 0.017}, "structure_from_the_learned_potential": {"cubic_cell_side_angstrom": 9.805, "positions_angstrom": {"Al": [[1.82, 3.232, 2.662], [6.861, 5.703, 0.968], [6.342, 9.022, 4.098], [0.334, 5.378, 7.336], [4.683, 3.881, 5.722], [4.469, 3.028, 2.786], [9.243, 4.35, 5.05], [3.871, 9.171, 5.686], [1.147, 9.706, 1.015], [8.453, 6.951, 3.059], [3.623, 0.093, 2.606], [4.395, 1.166, 0.214], [6.752, 3.064, 0.914], [6.272, 8.506, 1.077], [7.083, 0.716, 8.581], [9.435, 0.449, 6.517], [6.666, 1.775, 5.543], [4.446, 1.618, 7.138]], "Mg": [[7.021, 4.417, 7.671], [1.659, 2.952, 5.689], [4.244, 5.66, 1.687], [9.352, 2.201, 0.713], [7.695, 7.648, 7.974], [0.069, 5.213, 0.439], [2.615, 6.501, 5.971], [6.87, 4.264, 3.804]], "O": [[1.966, 9.21, 2.66], [8.378, 5.477, 4.022], [1.097, 4.93, 5.713], [7.623, 1.922, 9.675], [8.461, 6.202, 1.457], [0.154, 0.252, 4.785], [3.238, 4.334, 2.846], [3.465, 2.593, 5.941], [9.735, 0.815, 2.111], [5.453, 2.929, 4.241], [5.958, 4.626, 2.106], [9.504, 8.751, 7.485], [3.098, 1.821, 2.814], [8.073, 2.906, 4.93], [7.306, 0.694, 4.152], [3.09, 0.21, 7.214], [7.774, 0.921, 6.921], [0.808, 1.703, 6.94], [1.093, 4.344, 8.546], [7.126, 4.437, 9.614], [2.753, 0.522, 0.364], [7.922, 2.796, 2.274], [5.867, 2.995, 6.804], [5.619, 6.909, 0.861], [0.076, 7.724, 3.592], [1.005, 8.175, 0.115], [5.094, 2.477, 1.187], [4.348, 7.513, 6.152], [0.608, 3.003, 4.002], [8.672, 4.662, 6.731], [6.786, 7.817, 5.309], [0.478, 0.908, 9.401], [5.342, 0.957, 8.575], [0.803, 3.607, 1.313], [3.657, 4.958, 6.877], [5.566, 5.361, 5.097], [6.419, 6.316, 7.422], [9.232, 6.49, 8.634], [7.156, 8.914, 9.377], [4.544, 9.16, 3.916], [5.293, 0.562, 5.938], [3.362, 2.492, 8.631], [3.391, 5.332, 0.037], [1.547, 6.845, 7.543], [7.124, 8.215, 2.674], [2.228, 8.425, 5.114], [4.961, 9.668, 1.39]], "Si": [[0.548, 7.729, 8.462], [5.775, 6.73, 5.995], [1.077, 8.862, 4.054]], "Ti": [[2.941, 4.387, 8.489], [8.821, 1.683, 3.492], [1.956, 1.179, 8.35]]}}, "structure_relaxed_by_dft": {"cubic_cell_side_angstrom": 9.805, "positions_angstrom": {"Al": [[1.818, 3.233, 2.64], [6.863, 5.686, 0.98], [6.356, 9.011, 4.107], [0.314, 5.388, 7.321], [4.671, 3.888, 5.719], [4.486, 3.055, 2.773], [9.244, 4.358, 5.049], [3.872, 9.165, 5.706], [1.163, 9.712, 1.011], [8.466, 6.945, 3.055], [3.633, 0.105, 2.63], [4.413, 1.135, 0.232], [6.753, 3.06, 0.914], [6.282, 8.494, 1.078], [7.074, 0.714, 8.583], [9.447, 0.457, 6.522], [6.669, 1.779, 5.546], [4.438, 1.635, 7.127]], "Mg": [[7.013, 4.432, 7.677], [1.658, 2.942, 5.663], [4.24, 5.66, 1.673], [9.364, 2.183, 0.686], [7.702, 7.663, 7.951], [0.049, 5.201, 0.418], [2.621, 6.501, 5.996], [6.865, 4.265, 3.82]], "O": [[1.979, 9.205, 2.668], [8.371, 5.475, 4.013], [1.088, 4.939, 5.708], [7.617, 1.91, 9.684], [8.46, 6.206, 1.451], [0.153, 0.246, 4.786], [3.236, 4.349, 2.837], [3.468, 2.581, 5.894], [9.745, 0.814, 2.108], [5.455, 2.937, 4.24], [5.953, 4.602, 2.102], [9.541, 8.756, 7.486], [3.122, 1.836, 2.825], [8.084, 2.896, 4.937], [7.28, 0.71, 4.141], [3.085, 0.218, 7.216], [7.77, 0.891, 6.924], [0.806, 1.721, 6.951], [1.052, 4.371, 8.555], [7.165, 4.431, 9.625], [2.76, 0.561, 0.39], [7.929, 2.791, 2.273], [5.86, 2.999, 6.803], [5.623, 6.897, 0.879], [0.103, 7.702, 3.591], [1.011, 8.165, 0.126], [5.091, 2.477, 1.169], [4.346, 7.51, 6.169], [0.597, 3.016, 3.977], [8.651, 4.681, 6.719], [6.78, 7.826, 5.343], [0.494, 0.877, 9.383], [5.331, 0.971, 8.575], [0.796, 3.601, 1.296], [3.66, 4.95, 6.877], [5.573, 5.37, 5.109], [6.417, 6.324, 7.439], [9.217, 6.506, 8.623], [7.156, 8.913, 9.375], [4.547, 9.139, 3.93], [5.287, 0.56, 5.945], [3.322, 2.52, 8.58], [3.402, 5.275, 0.038], [1.551, 6.829, 7.561], [7.126, 8.199, 2.685], [2.222, 8.423, 5.128], [4.977, 9.662, 1.413]], "Si": [[0.551, 7.719, 8.472], [5.77, 6.731, 6.019], [1.078, 8.859, 4.061]], "Ti": [[2.895, 4.408, 8.477], [8.802, 1.695, 3.468], [1.961, 1.2, 8.34]]}}, "run_times": ["a learned potential's quench at 7 K/ps in LAMMPS, 4 melts to a run, 4 runs (398 to 402 atoms): 4,124 to 4,198 s each on 4 vCPUs (AMD EPYC).", "a learned potential's quench of 6 small cells in LAMMPS (79 atoms): 219 s on 4 vCPUs (AMD EPYC).", "r²SCAN relaxation, 6 runs (79 atoms): 30 to 58 s each on 16 vCPUs (AMD EPYC, Intel Xeon).", "r²SCAN single point, 6 runs (79 atoms): 7 to 17 s each on 16 vCPUs (AMD EPYC, Intel Xeon).", "HSE06 single point, 6 runs (79 atoms): 14 to 39 s each on 16 vCPUs (AMD EPYC, Intel Xeon)."]}